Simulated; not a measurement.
{"series": "The ideal strength of wurtzite GaN in tension along [0 0 0 1], by pressure", "what_changes": "the hydrostatic pressure", "about": "These values are gathered from the members' own records, and the series may have further members that aren't given here. A pair of members is compared in the methods that have both. The methods disagree on it if two put it in opposite orders, each by more than any stated margin, and it's otherwise too close to tell if one is within that margin. Signs are counted likewise. A percentage is null where the mean size is within the margin. Agreement between methods doesn't show that they're right.", "quantities": [{"quantity": "the peak stress, in GPa", "methods_and_checks": [{"for": ["-2 GPa", "4 GPa", "8 GPa"], "about": "The ideal strength is the first peak of the true stress against the engineering strain, along a path that keeps the cell's periodicity and the symmetry that the load leaves. It is an upper bound for a crystal with no defects, and real ones usually fail far below it. Each functional followed its own path in VASP 6.6.1 (a patched build), but any value of HSE06's is an estimate from a single point. Values of this sort haven't been checked against measurements."}, {"for": ["0 GPa"], "about": "The ideal strength is the first peak of the true stress against the engineering strain, along a path that keeps the cell's periodicity and the symmetry that the load leaves. It is an upper bound for a crystal with no defects, and real ones usually fail far below it. Each functional followed its own path in VASP 6.6.1 (a patched build), but any value of HSE06's is an estimate from a single point. On the cases calculated so far, the main method missed its check against published measurements, most of them taken from abstracts or at second hand: the limit in tension should be at least the strength of the best whiskers, nanowires and sheets, and was 2.4 times that at the median of 31 axes. But it was over 10% below in 5, mostly fcc metals along [1 1 0], whose measurements are themselves doubtful. Over all, the order was right in 84% of the pairs whose measurements differ by over 30%."}], "members": [{"member": "-2 GPa", "r2SCAN": 32.1, "PBEsol": 31.1, "RPBE": 23.7, "HSE06": 32.4}, {"member": "0 GPa", "r2SCAN": 34.6, "PBEsol": 33.6, "RPBE": 26.1, "HSE06": 34.8}, {"member": "4 GPa", "r2SCAN": 39.5, "PBEsol": 38.6, "RPBE": 30.9, "HSE06": 39.9}, {"member": "8 GPa", "r2SCAN": 44.7, "PBEsol": 43.8, "RPBE": 35.8, "HSE06": 45.0}], "agreement": {"margin": 0.2, "all methods": {"on_each_member's_sign": {"agree": 4, "disagree": 0}, "on_each_pair's_order": {"agree": 6, "disagree": 0}}, "PBEsol against r2SCAN": {"on_each_member's_sign": {"agree": 4, "disagree": 0}, "on_each_pair's_order": {"agree": 6, "disagree": 0}, "mean_difference": -0.95, "mean_absolute_difference_as_percent_of_the_mean_size": 2.5, "mean_absolute_difference_in_changes_between_members_as_percent_of_their_mean_size": 0.9}, "RPBE against r2SCAN": {"on_each_member's_sign": {"agree": 4, "disagree": 0}, "on_each_pair's_order": {"agree": 6, "disagree": 0}, "mean_difference": -8.6, "mean_absolute_difference_as_percent_of_the_mean_size": 22.8, "mean_absolute_difference_in_changes_between_members_as_percent_of_their_mean_size": 3.7}, "HSE06 against r2SCAN": {"on_each_member's_sign": {"agree": 4, "disagree": 0}, "on_each_pair's_order": {"agree": 6, "disagree": 0}, "mean_difference": 0.3, "mean_absolute_difference_as_percent_of_the_mean_size": 0.8, "mean_absolute_difference_in_changes_between_members_as_percent_of_their_mean_size": 1.4}}}, {"quantity": "the strain at the peak, in per cent", "methods_and_checks": [{"for": ["-2 GPa", "4 GPa", "8 GPa"], "about": "The ideal strength is the first peak of the true stress against the engineering strain, along a path that keeps the cell's periodicity and the symmetry that the load leaves. It is an upper bound for a crystal with no defects, and real ones usually fail far below it. Each functional followed its own path in VASP 6.6.1 (a patched build), but any value of HSE06's is an estimate from a single point. Values of this sort haven't been checked against measurements."}, {"for": ["0 GPa"], "about": "The ideal strength is the first peak of the true stress against the engineering strain, along a path that keeps the cell's periodicity and the symmetry that the load leaves. It is an upper bound for a crystal with no defects, and real ones usually fail far below it. Each functional followed its own path in VASP 6.6.1 (a patched build), but any value of HSE06's is an estimate from a single point. On the cases calculated so far, the main method missed its check against published measurements, most of them taken from abstracts or at second hand: the limit in tension should be at least the strength of the best whiskers, nanowires and sheets, and was 2.4 times that at the median of 31 axes. But it was over 10% below in 5, mostly fcc metals along [1 1 0], whose measurements are themselves doubtful. Over all, the order was right in 84% of the pairs whose measurements differ by over 30%."}], "members": [{"member": "-2 GPa", "r2SCAN": 13.2, "PBEsol": 13.4, "RPBE": 11.6}, {"member": "0 GPa", "r2SCAN": 13.4, "PBEsol": 13.9, "RPBE": 12.5}, {"member": "4 GPa", "r2SCAN": 15.0, "PBEsol": 15.0, "RPBE": 13.8}, {"member": "8 GPa", "r2SCAN": 15.8, "PBEsol": 16.3, "RPBE": 15.0}], "agreement": {"margin": 2.0, "all methods": {"on_each_member's_sign": {"agree": 4, "disagree": 0}, "on_each_pair's_order": {"agree": 2, "disagree": 0, "too_close_to_tell": 4}}, "PBEsol against r2SCAN": {"on_each_member's_sign": {"agree": 4, "disagree": 0}, "on_each_pair's_order": {"agree": 2, "disagree": 0, "too_close_to_tell": 4}, "mean_difference": 0.3, "mean_absolute_difference_as_percent_of_the_mean_size": 2.1, "mean_absolute_difference_in_changes_between_members_as_percent_of_their_mean_size": null}, "RPBE against r2SCAN": {"on_each_member's_sign": {"agree": 4, "disagree": 0}, "on_each_pair's_order": {"agree": 2, "disagree": 0, "too_close_to_tell": 4}, "mean_difference": -1.12, "mean_absolute_difference_as_percent_of_the_mean_size": 7.8, "mean_absolute_difference_in_changes_between_members_as_percent_of_their_mean_size": null}}}]}